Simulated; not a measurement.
{"reaction": "Ni(acac)2 + O → Ni(CH3C(O)CHC(CH2)O)(acac) + OH", "what": "Abstraction in the gas: O takes H from C.", "abbreviations": {"acac": "acetylacetonate, C5H7O2"}, "about": "One reaction of two uncharged molecules in the gas. The first is a precursor for atomic layer or chemical vapour deposition, a fragment of one or the product of its earlier exchanges, and the other a co-reactant, etchant, by-product or radical that it may meet. Such reactions run where doses overlap, and are only analogues of those on a surface. The reaction was listed by rule, so the same pair may react faster in another way, and its molecules may never have been made. Each is taken as a monomer, though some, such as BH3 and many of Al's, dimerise. Formulas show which atoms are joined, and no multiple bonds.", "method": {"program": "PySCF 2.15.1, in Gaussian basis sets with density fitting. Elements beyond Kr have scalar-relativistic core potentials, and lighter ones no relativity.", "search": "The learned potential OrbMol-v2 searched each molecule's shapes, conformers and spins. It sought the path from random guesses with the bonds half made, and by drawing the free molecules together, and followed each saddle down on both sides. Isomers of one complex are taken to interconvert freely.", "structures": "The lowest few forms of each molecule and the lowest path's saddles were relaxed in ωB97X-D3(BJ), in def2-TZVP with def2-SVP on C and H. So were that path's intermediates, and the reactants' complex and the deepest one where the potential binds them by over 34 kJ/mol, in one whole spin. That functional also gave the harmonic vibrations (by finite differences), the dipoles, the Mayer bond orders and the Hirshfeld charges, whose free atoms are spherical, spin-restricted Hartree–Fock ones.", "energies": "Single points on those structures in def2-TZVPD, with no counterpoise correction. ωB97M-V is the main method, and each molecule has the spin that is lowest in it. Open shells are unrestricted, and so is a singlet saddle, pair's complex or molecule with a partly filled d shell, where ωB97X-D3(BJ) finds that lower. Those states were tested for stability only in that functional, from which the others start. The d⁰ molecules of Cr, Ru and Os were tested too, unless a doubt says otherwise, but are taken as open shells only where all four functionals prefer that by 8 kJ/mol or more, since exact exchange favours it. Other singlet molecules are restricted and untested. r²SCAN has no exact exchange, and usually puts barriers too low. Spin–orbit coupling is left out, but for the levels of free O, OH and halogen atoms, which are from separate first-order PBE0 runs in our DFT code.", "thermal_terms": "Ideal gases at 1 bar, of rigid rotors with unscaled harmonic vibrations, each in one conformer. The entropy of modes under about 100 cm⁻¹ is damped by Grimme's formula. All the methods share these terms.", "rates": "Transition-state theory from the free reactants over each saddle, with Eckart's tunnelling. That is in series with their meeting, as hard spheres 5 Å across, and with the products' parting, by detailed balance with such a meeting (or for a single product, with its falling apart at kT/h). They're forward rates, in the limit of high pressure, with any complex in a steady state. An error of 10 kJ/mol changes one eightfold at 300 °C. The shared entropies' error can be tenfold too, and isn't in the spread."}, "known_errors": ["Against measurements on small molecules, ωB97M-V missed three of our five marks. Its reaction enthalpies are off by 7 kJ/mol on average (8%) in 27 cases with no transition metal, which passed, and by 20 (24%) in 14 with one, which missed. Its 16 rates of abstraction are off threefold on average, which passed. Its 12 other rates are off twentyfold, and their changes between like cases by 106%, which missed. The worst are its only two of transition metals: Ti(NMe2)4 with NH3 is ten million times too slow, for no known reason, and Fe(CO)4 with H2, which changes spin, 20,000 times too fast. Its 20 activation energies are off by 7 kJ/mol (42%), which missed. In that order CCSD(T), which lacks that Ti case, is off by 6%, 16%, elevenfold, eightfold and 21%. Four more cases have no calculated rate. Nearly all the rates are of silanes and germanes, and none is of Mo, W, Ru, Rh or Ir, nor of an exchange between centres, a silylation, an addition to an oxo or a transfer of O.", "In 47 random cases with a rate, most of them small, a separate search from other random starts gave one over ten times higher in 1 (2%), by 300,000 times, and over ten times lower in 2.", "DFT refines only the potential's lowest saddle for a stage, unless that fails. "], "molecules": {"Ni(acac)2": {"spin": "triplet", "other_spins_over_it_kJ_mol": {"singlet": {"ωB97M-V": 2.5, "PW6B95-D3(BJ)": -3.7, "PBE0-D3(BJ)": 3.9, "r²SCAN-D4": -16.6}}, "reacting_bonds": ["C–H 1.10 Å, order 0.96"], "charges_e": ["Ni +0.42", "C -0.12"], "dipole_D": 0.79, "symmetry_number": 2}, "O": {"spin": "triplet", "dipole_D": 0.0, "symmetry_number": 1}, "Ni(CH3C(O)CHC(CH2)O)(acac)": {"spin": "quartet", "other_spins_over_it_kJ_mol": {"doublet": {"ωB97M-V": 5.4, "PW6B95-D3(BJ)": -0.6, "PBE0-D3(BJ)": 6.7, "r²SCAN-D4": -15.8}}, "charges_e": ["Ni +0.42"], "dipole_D": 1.26, "symmetry_number": 1}, "OH": {"spin": "doublet", "reacting_bonds": ["O–H 0.98 Å, order 0.99"], "charges_e": ["O -0.17"], "dipole_D": 1.75, "symmetry_number": 1}}, "reaction_enthalpy_at_298_K_kJ_mol": {"ωB97M-V": -35.8, "PW6B95-D3(BJ)": -40.0, "PBE0-D3(BJ)": -44.7, "r²SCAN-D4": -65.4, "range": "29.6 kJ/mol, 64% of their mean size", "signs": "agree"}, "of_which_zero_point_kJ_mol": -12.8, "reaction_entropy_at_298_K_J_mol_K": 22.4, "ωB97M-V_reaction_free_energy_at_1_bar_kJ_mol": {"100 °C": -44.4, "200 °C": -47.1, "300 °C": -49.9, "400 °C": -52.8}, "paths": [{"whole_spin": "triplet", "tries": 196, "path": "The lowest found. A lower one may exist.", "stages": [{"saddle_between": "the reactants' complex and the products' complex, by descents on the potential, whose saddle is like this one", "imaginary_mode_cm-1": "2055i", "enthalpy_over_the_free_reactants_at_298_K_kJ_mol": {"ωB97M-V": 27.6, "PW6B95-D3(BJ)": 8.7, "PBE0-D3(BJ)": 4.9, "r²SCAN-D4": -99.3, "range": "126.9 kJ/mol, 361% of their mean size", "signs": "differ"}, "of_which_zero_point_kJ_mol": -6.7, "entropy_at_298_K_J_mol_K": -170.6, "parting": ["C–H 1.30 Å, order 0.57"], "forming": ["O–H 1.26 Å, order 0.41"], "other_bonds_between_the_two": ["Ni–O 1.80 Å, order 0.94"], "charge_on_the_first_reactants_atoms_e": 0.26, "spin_on_them": 1.41, "structure_Å": "Ni 0.00 0.00 0.00; C -0.22 -2.45 -3.36; H -0.95 -1.89 -3.96; H 0.78 -2.19 -3.73; H -0.40 -3.53 -3.49; C -0.33 -2.02 -1.92; O -0.16 -0.78 -1.72; C -0.63 -2.97 -0.92; H -0.76 -4.01 -1.21; C -0.90 -2.60 0.40; C -1.37 -3.64 1.39; H -2.34 -3.32 1.80; H -1.47 -4.63 0.94; H -0.66 -3.68 2.23; O -0.79 -1.43 0.89; C 0.81 3.07 0.89; H 1.37 3.55 1.71; H 0.10 3.70 0.35; H 0.06 2.15 1.42; C 1.49 2.04 0.11; O 0.72 1.49 -0.81; C 2.69 1.45 0.48; H 3.42 2.01 1.08; C 2.86 0.04 0.33; C 4.22 -0.58 0.51; H 4.65 -0.75 -0.49; H 4.91 0.09 1.06; H 4.14 -1.54 1.02; O 1.90 -0.75 0.12; O -0.36 0.96 1.47"}]}, {"whole_spin": "quintet", "tries": 280, "path": "The lowest found. A lower one may exist.", "stages": [{"saddle_between": "the reactants' complex and the products' complex, by descents in DFT", "imaginary_mode_cm-1": "1592i", "enthalpy_over_the_free_reactants_at_298_K_kJ_mol": {"ωB97M-V": 18.5, "PW6B95-D3(BJ)": 6.2, "PBE0-D3(BJ)": -2.6, "r²SCAN-D4": -27.3, "range": "45.8 kJ/mol, 336% of their mean size", "signs": "differ"}, "of_which_zero_point_kJ_mol": -15.8, "entropy_at_298_K_J_mol_K": -122.3, "parting": ["C–H 1.27 Å, order 0.58"], "forming": ["O–H 1.25 Å, order 0.46"], "charge_on_the_first_reactants_atoms_e": 0.13, "spin_on_them": 2.52, "structure_Å": "Ni 0.00 0.00 0.00; C -2.66 2.96 1.41; H -3.66 2.92 1.86; H -1.97 3.49 2.10; H -2.70 3.54 0.48; C -2.09 1.59 1.11; O -0.93 1.58 0.61; C -2.86 0.45 1.41; H -3.85 0.59 1.83; C -2.41 -0.88 1.22; C -3.34 -1.98 1.60; H -4.12 -1.73 2.33; H -2.83 -2.94 1.78; H -4.01 -2.21 0.54; O -1.30 -1.24 0.74; C 0.05 -0.55 -4.17; H 0.03 0.51 -4.48; H 0.71 -1.12 -4.84; H -0.98 -0.93 -4.26; C 0.48 -0.63 -2.73; O -0.23 0.04 -1.92; C 1.62 -1.39 -2.39; H 2.14 -1.91 -3.19; C 2.15 -1.51 -1.09; C 3.40 -2.31 -0.87; H 3.19 -3.12 -0.15; H 3.80 -2.74 -1.80; H 4.17 -1.66 -0.41; O 1.65 -0.98 -0.04; O -4.70 -2.40 -0.48"}], "lowest_complexes_found": [{"what": "the products' complex", "enthalpy_over_the_free_reactants_at_298_K_kJ_mol": {"ωB97M-V": -110.0, "PW6B95-D3(BJ)": -122.9, "PBE0-D3(BJ)": -132.7, "r²SCAN-D4": -213.2, "range": "103.2 kJ/mol, 71% of their mean size", "signs": "agree"}, "entropy_at_298_K_J_mol_K": -134.7, "parting": ["C–H 4.10 Å, order 0.00"], "forming": ["O–H 0.97 Å, order 0.97"], "other_bonds_between_the_two": ["Ni–O 1.78 Å, order 1.10"], "charge_on_the_first_reactants_atoms_e": 0.32, "spin_on_them": 3.57}]}], "rates": {"whole_spin": "quintet", "°C": [100, 200, 300, 400], "log10_rate_constant_cm3_per_molecule_and_s": {"ωB97M-V": [-14.8, -14.3, -14.0, -13.7], "PW6B95-D3(BJ)": [-13.3, -13.1, -12.9, -12.8], "PBE0-D3(BJ)": [-12.6, -12.6, -12.5, -12.4], "r²SCAN-D4": [-9.4, -9.8, -10.1, -10.4], "range": [5.4, 4.5, 3.9, 3.3]}, "ωB97M-V_log10_chance_per_collision": [-5.5, -5.1, -4.8, -4.6], "ωB97M-V_limited_at_300_°C_by": "a saddle", "ωB97M-V_tunnelling_factor_at_the_highest_saddle": [4.7, 2.6, 2.0, 1.7]}, "doubts": ["Some of these results are doubtful; see the notes after them."], "notes_on_the_results": {"doubts": ["Ni(acac)2 is lower as a singlet in PW6B95-D3(BJ) (4 kJ/mol) and r²SCAN-D4 (17 kJ/mol), but every method's values are for the triplet.", "Ni(CH3C(O)CHC(CH2)O)(acac) is lower as a doublet in r²SCAN-D4 (16 kJ/mol), but every method's values are for the quartet.", "DFT didn't confirm the potential's lowest saddle for a stage of the quintet path, so the one given is from its next, which was up to 39 kJ/mol higher."]}, "run_times": ["search over shapes, conformers and spins, with the learned potential OrbMol-v2, 2 runs (28 to 29 atoms): 180 to 203 s each on 16 vCPUs (AMD EPYC).", "ωB97X-D3(BJ) relaxations and vibrations, and single points in four functionals, in PySCF, 2 runs (28 to 29 atoms): 9,470 to 18,964 s each on 16 vCPUs (AMD EPYC, Intel Xeon).", "ωB97X-D3(BJ) relaxations and vibrations, and single points in four functionals, in PySCF, 2 runs (1 to 2 atoms): 5 to 7 s each on 4 vCPUs (AMD EPYC).", "search over shapes, conformers and spins, with the learned potential OrbMol-v2 (2 atoms): 9 s on 4 vCPUs (Intel Xeon).", "search for a reaction's path, with the learned potential OrbMol-v2, 4 runs (30 atoms): 1,381 to 2,016 s each on 16 vCPUs (AMD EPYC).", "ωB97X-D3(BJ) saddle search and vibrations, and single points in four functionals, in PySCF (30 atoms): 14,367 s on 16 vCPUs (Intel Xeon).", "a saddle search in PySCF, with no result as it passed its time limit: 60,004 s on 16 vCPUs (Intel Xeon).", "ωB97X-D3(BJ) saddle search and vibrations, and single points in four functionals, in PySCF (30 atoms): 44,307 s on 32 vCPUs (Intel Xeon).", "ωB97X-D3(BJ) relaxation of a complex, its vibrations, and single points in four functionals, in PySCF, 2 runs (30 atoms): 15,563 to 19,638 s each on 16 vCPUs (AMD EPYC, Intel Xeon)."]}